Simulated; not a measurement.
{"title": "Diffusion of Re through TiB₂, as an interstitial", "series": ["Guests in TiB₂, between the sites", "Re in conducting borides, oxides and phosphides, between the sites"], "method": "Plane-wave PAW DFT in our DFT code, in a neutral periodic cell of the ideal crystal, of fixed size, at 0 K, with no zero-point energy or spin–orbit coupling. The learned potential PET-OMat-S 1.0 proposed starting structures, and gives none of the values. r²SCAN relaxed them with quicker settings: a 2×2×2 k-mesh, a smearing of 0.2 eV, coarser grids, larger cores for a host's late metals, and plane waves that fade out around 390 eV. r²SCAN's energies are single points at those structures, on a 6×6×5 mesh (interpolated from a coarser one) with that cutoff at 450 eV and a search for lower electronic and magnetic states, and are extrapolated from a smearing of 0.1 eV to none. PBEsol, RPBE and optB86b-vdW gave single points on the coarse mesh, with spin only where r²SCAN has moments and with those structures stretched to each one's own lattice, and take r²SCAN's correction for the mesh.", "search": "The potential found 19 forms and tried 95 paths between them. r²SCAN then made 40 relaxations, screened the saddles that could matter by single points, and made 21 climbing-image elastic bands, from bent starts. No saddle's vibrations were calculated. The search lets the guest push out a host atom that stays near, but adds no other defect to the ideal crystal. This is diffusion through the perfect lattice, while in a real film grain boundaries are often much faster.", "definitions": "The migration barrier is the highest saddle of the lowest path found on which the guest can travel without end, over the defect's lowest form. The highest saddle over the guest's own element is the solution energy plus the barrier. The guest comes from hexagonal close-packed Re. A relaxation volume is by how much the defect would swell the crystal at a fixed shape (which the bulk modulus also assumes), and directions are on the conventional cell's three axes.", "known_errors": "Interstitials' barriers in compounds haven't been checked against measurements. In tests, a final mesh 1.6 times as dense moved 9 barriers by 0.01 eV on average (0.4% of their size, and 0.03 eV at most), and 21 vacancies' formation energies by 0.03 eV on average (1.4% of their size, and 0.13 eV at most). Cells of twice the size moved 14 barriers by 0.09 eV on average (3.0% of their size, and 0.39 eV at most), and 12 vacancies' formation energies by 0.07 eV on average (2.3% of their size, and 0.29 eV at most). VASP in our DFT code's place moved 7 barriers by 0.01 eV on average (0.3% of their size, and 0.02 eV at most), and 4 vacancies' formation energies by 0.01 eV on average (0.3% of their size, and 0.02 eV at most). The search can miss a lower path or form. Of 53 routes that a test searched again, twice as hard and with other potentials, 4 ended with a saddle or a resting form over 0.1 eV lower, and 2 with one that much higher, by up to 23% of the barrier. ", "host": {"name": "TiB₂", "structure": "AlB₂ type", "space_group": "P6/mmm (191)", "r²SCAN lattice constants, Å": [3.025, 3.025, 3.222], "r²SCAN bulk modulus, GPa": 263, "supercell": "192 sites, at least 12.1 Å from their images", "formation energy, eV per atom": {"r²SCAN": -1.12, "PBEsol": -1.13, "RPBE": -1.04, "optB86b-vdW": -1.1}, "r²SCAN mean Bader charges, e": {"Ti": 1.54, "B": -0.77}, "r²SCAN chemical potentials, in eV from the pure elements'": {"Ti-rich": {"Ti": 0.0, "B": -1.68}, "B-rich": {"Ti": -3.36, "B": 0.0}}}, "values": {"migration barrier, eV": {"r²SCAN": 0.73, "PBEsol": 0.61, "RPBE": 0.81, "optB86b-vdW": 0.62}, "solution energy, eV": {"r²SCAN": 12.99, "PBEsol": 12.99, "RPBE": 12.36, "optB86b-vdW": 12.72}, "highest saddle over the guest's own element, eV": {"r²SCAN": 13.72, "PBEsol": 13.6, "RPBE": 13.17, "optB86b-vdW": 13.34}, "directions": "That barrier is for travel within the (0 0 1) plane or any equivalent.", "migration barrier in all three dimensions, eV": {"r²SCAN": 1.58, "PBEsol": 1.45, "RPBE": 1.57, "optB86b-vdW": 1.47}, "with the guest never resting on a host atom's site": {"lowest such form over the lowest of all, eV": {"r²SCAN": 0.19, "PBEsol": 0.14, "RPBE": 0.32, "optB86b-vdW": 0.12}, "migration barrier from that form, eV": {"r²SCAN": 0.54, "PBEsol": 0.47, "RPBE": 0.49, "optB86b-vdW": 0.5}}, "agreement": "r²SCAN, PBEsol, RPBE and optB86b-vdW put the migration barrier from 0.61 to 0.81 eV, a spread of 27% of r²SCAN's value."}, "rates": {"about": "Each is log₁₀ of a rate in s⁻¹, as ν exp(−E/kT) with that functional's energy. ν is 3 THz, the frequency in a sine-shaped well of the limiting hop's r²SCAN height, length and mass. That leaves out the entropy and the number of equivalent hops, which can add two or more decades, and an error of 0.1 eV is 0.75 decades at 400 °C.", "one interstitial's passages over the highest saddle": {"100 °C": {"r²SCAN": 2.7, "PBEsol": 4.2, "RPBE": 1.6, "optB86b-vdW": 4.1}, "400 °C": {"r²SCAN": 7.0, "PBEsol": 7.9, "RPBE": 6.4, "optB86b-vdW": 7.9}, "800 °C": {"r²SCAN": 9.1, "PBEsol": 9.6, "RPBE": 8.7, "optB86b-vdW": 9.6}}}, "the lowest form, in r²SCAN": {"form": "The guest is on a site of B, 0.16 Å from its centre. Empty or shared site: B (1.6 Å from the guest). An atom of B (2.0 Å from the guest) lies off the sites, 1.64 Å from an atom of B. An atom of B (2.0 Å from the guest) lies off the sites, 1.64 Å from an atom of B.", "guest's nearest atoms' distances, Å": {"B": [1.95, 1.95, 2.01, 2.03], "Ti": [2.51, 2.51, 2.53, 2.53]}, "guest's Bader charge, e": -0.66, "guest's Bader volume, Å³": 15.0, "guest's moment, μB": 0.0, "relaxation volume, Å³": 27.6, "atoms around the guest (x y z from it, Å)": "B 1.54 0.87 -0.82; B 1.54 0.87 0.82; B -1.82 0.85 0.00; B -0.15 -2.02 0.00; Ti -0.21 1.76 1.78; Ti -0.21 1.76 -1.78; Ti 1.43 -1.10 1.77; Ti 1.43 -1.10 -1.77; Ti -1.71 -1.01 1.66; Ti -1.71 -1.01 -1.66; B 1.40 2.47 0.00; B 2.87 -0.05 0.00; B -1.68 2.56 0.00; B 1.40 -2.77 0.00; B -3.22 -0.10 0.00; B -1.68 -2.77 0.00; B -0.14 -0.10 3.26; B -0.14 -0.10 -3.26; B -0.14 3.39 0.00; B 2.89 -1.84 0.00"}, "the highest saddle, in r²SCAN": {"on a hop in which": "the guest moves 1.1 Å and an atom of Ti moves 0.89 Å", "guest's nearest atoms' distances, Å": {"Ti": [2.0, 2.3], "B": [2.1, 2.1, 2.1, 2.1, 2.56, 2.56, 2.57, 2.57]}, "guest's Bader charge, e": -0.26, "guest's Bader volume, Å³": 13.6, "guest's moment, μB": 0.0, "relaxation volume, Å³": 25.3, "atoms around the guest (x y z from it, Å)": "Ti -1.00 1.73 0.00; B -0.52 -0.93 -1.81; B -0.52 -0.93 1.81; B 1.06 -0.01 -1.81; B 1.06 -0.01 1.81; Ti 1.15 -1.99 0.00; B -1.99 0.08 -1.61; B -1.99 0.08 1.61; B 0.93 1.77 -1.61; B 0.93 1.77 1.61; Ti 2.53 0.86 0.00; Ti -2.01 -1.75 0.00; B -0.51 -2.64 -1.68; B -0.51 -2.64 1.68; B 2.55 -0.88 -1.68; B 2.55 -0.88 1.68; B -2.11 1.85 -1.79; B -2.11 1.85 1.79; B -0.54 2.75 -1.79; B -0.54 2.75 1.79; Ti -0.53 0.92 -3.28; Ti -0.53 0.92 3.28"}, "path": {"about": "Energies here are r²SCAN's with the quicker settings, over form A, which is the lowest with the final ones. These hops can be repeated without end, and each round advances the guest by 1.51 Å along [0 1 0] on average.", "forms": {"A": {"energy, eV": 0.0, "form": "The guest is on a site of B, 0.16 Å from its centre. Empty or shared site: B (1.6 Å from the guest). An atom of B (2.0 Å from the guest) lies off the sites, 1.64 Å from an atom of B. An atom of B (2.0 Å from the guest) lies off the sites, 1.64 Å from an atom of B."}, "B": {"energy, eV": 0.2, "form": "The guest lies off the sites, 1.1 Å from the nearest. Empty or shared site: Ti (1.1 Å from the guest). An atom of Ti lies off the sites, 1.98 Å from the guest."}, "C": {"energy, eV": 0.5, "form": "The guest lies off the sites, 1.61 Å from the nearest."}}, "hops": [{"from": "B", "to": "C", "in which": "the guest moves 0.67 Å", "top, eV": 0.56}, {"from": "C", "to": "B", "in which": "the guest moves 0.67 Å", "top, eV": 0.56}, {"from": "B", "to": "B", "in which": "the guest moves 1.1 Å and an atom of Ti moves 0.89 Å", "top, eV": 0.68}]}, "run_times": ["r²SCAN relaxation of the perfect supercell, in our DFT code (192 atoms): 76 s on 16 vCPUs (AMD EPYC).", "r²SCAN single points at the full cutoff, on the fine mesh with a search for lower electronic states, and on the coarse mesh, in our DFT code (192 atoms): 765 s on 16 vCPUs (AMD EPYC).", "single points in PBEsol, RPBE, optB86b-vdW, in our DFT code (192 atoms): 139 s on 8 vCPUs (AMD EPYC).", "relaxations of a reference crystal or molecule in each functional, in our DFT code, 8 runs (2 to 36 atoms): 7 to 37 s each on 8 vCPUs (AMD EPYC).", "a search for forms and paths with the learned potential PET-OMat-S 1.0, which only proposes structures (193 atoms): 2,143 s on 8 vCPUs (Intel Xeon).", "a stretch of the search for the lowest path, which is many r²SCAN relaxations and elastic bands, in our DFT code (193 atoms): 735 s on one H100.", "r²SCAN single points at the full cutoff, on the fine mesh with a search for lower electronic states, and on the coarse mesh, in our DFT code, 6 runs (193 atoms): 32 to 44 s each on one H100.", "single points in PBEsol, RPBE, optB86b-vdW, in our DFT code (193 atoms): 39 s on one H100."]}